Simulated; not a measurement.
{"formula": "Y6NiTe5", "space_group": "C2/m", "property": "Bader charges", "method": {"name": "r²SCAN+rVV10, with Bader's analysis of the density", "program": "our DFT code", "known_error": "In our tests on over 100 crystals, our DFT code's and VASP's mean charges of an element differed by 0.01 e in the median, and by about 0.3 e at most, in perchlorates, where our DFT code's match a calculation with all the electrons."}, "notes": ["A Bader charge is not an oxidation state: in a salt it's usually smaller, and in an alloy it also counts how the atoms share the space.", "Our own script averages the atoms' charges, and gives any maximum of the density on a bond between two like atoms of a non-metal or metalloid to those atoms.", "Electrons between the atoms, as in an electride, count as an atom's unless the density has a maximum there.", "The values leave out spin–orbit coupling."], "structure": {"cell": {"a": 7.519, "b": 12.963, "c": 7.459, "beta": 109.54}, "sites": [["Y", "4i", 0.2136, 0, 0.77], ["Y", "8j", 0.2177, 0.1456, 0.2203], ["Ni", "2a", 0, 0, 0], ["Te", "2d", 0, 0.5, 0.5], ["Te", "4g", 0, 0.3356, 0], ["Te", "4h", 0, 0.1813, 0.5]], "relaxed_in": "r²SCAN+rVV10", "starting_structure": "a guess, made by putting other elements into another crystal's structure, and relaxing or resizing it with learned potentials"}, "values": {"mean_charges_e": {"Y": 1.65, "Ni": -2.75, "Te": -1.43}, "mean_basin_volumes_Å3": {"Y": 17.2, "Ni": 33.3, "Te": 41.2}}, "ground_state": {"method": "r²SCAN+rVV10", "program": "our DFT code", "energy_above_hull_meV_per_atom": 0, "magnetic_order": "none"}, "run_times": {"this_property": ["Our DFT code, r²SCAN+rVV10 single point with Bader charges (12 atoms, 288 k-points): 28 s on 16 vCPUs (AMD EPYC)."]}}